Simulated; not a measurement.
{"series": "incorporation of an adatom, as the face changes (dopant: Be; its sublattice: cation sites; crystal: GaN; cover: none)", "what_changes": "the face", "about": "These values are gathered from the members' own records, and the series may have further members that aren't given here. A pair of members is compared in the methods that have both. The methods disagree on it if two put it in opposite orders, each by more than any stated margin, and it's otherwise too close to tell if one is within that margin. Signs are counted likewise. A percentage is null where the mean size is within the margin. Agreement between methods doesn't show that they're right.", "quantities": [{"quantity": "the incorporation energy, in eV", "methods_and_checks": ["Plane-wave PAW DFT on slabs in the DFT code, with no zero-point terms. A learned potential proposed the structures, r²SCAN+rVV10 converged them, and any other method is a single point on those. This sort of energy hasn't been checked against measurements. RPBE has no dispersion term, so can put a state that dispersion binds, as it does a large adsorbed molecule, far too high. The methods' agreement is therefore also counted without it."], "members": [{"member": "(10-10)", "r²SCAN+rVV10": -1.86, "HSE06-D3(BJ)": -2.0, "rev-vdW-DF2": -2.16, "RPBE": -2.25, "ωB97M-V": -2.09}, {"member": "(11-20)", "r²SCAN+rVV10": -1.82, "HSE06-D3(BJ)": -1.87, "rev-vdW-DF2": -2.02, "RPBE": -2.02, "ωB97M-V": -1.93}], "agreement": {"margin": 0.03, "all methods but RPBE": {"on_each_member's_sign": {"agree": 2, "disagree": 0}, "on_each_pair's_order": {"agree": 1, "disagree": 0}}, "all methods": {"on_each_member's_sign": {"agree": 2, "disagree": 0}, "on_each_pair's_order": {"agree": 1, "disagree": 0}}, "HSE06-D3(BJ) against r²SCAN+rVV10": {"on_each_member's_sign": {"agree": 2, "disagree": 0}, "on_each_pair's_order": {"agree": 1, "disagree": 0}, "mean_difference": -0.095, "mean_absolute_difference_as_percent_of_the_mean_size": 5.2, "mean_absolute_difference_in_changes_between_members_as_percent_of_their_mean_size": 225.0}, "rev-vdW-DF2 against r²SCAN+rVV10": {"on_each_member's_sign": {"agree": 2, "disagree": 0}, "on_each_pair's_order": {"agree": 1, "disagree": 0}, "mean_difference": -0.25, "mean_absolute_difference_as_percent_of_the_mean_size": 13.6, "mean_absolute_difference_in_changes_between_members_as_percent_of_their_mean_size": 250.0}, "ωB97M-V against r²SCAN+rVV10": {"on_each_member's_sign": {"agree": 2, "disagree": 0}, "on_each_pair's_order": {"agree": 1, "disagree": 0}, "mean_difference": -0.17, "mean_absolute_difference_as_percent_of_the_mean_size": 9.2, "mean_absolute_difference_in_changes_between_members_as_percent_of_their_mean_size": 300.0}, "RPBE against r²SCAN+rVV10": {"on_each_member's_sign": {"agree": 2, "disagree": 0}, "on_each_pair's_order": {"agree": 1, "disagree": 0}, "mean_difference": -0.295, "mean_absolute_difference_as_percent_of_the_mean_size": 16.0, "mean_absolute_difference_in_changes_between_members_as_percent_of_their_mean_size": 475.0}}}]}